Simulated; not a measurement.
{"formula": "Fe9Ge", "space_group": "C2/m", "property": "orbital make-up of the electronic states", "method": {"name": "r²SCAN, with Löwdin's projections of the states", "program": "our DFT code", "known_error": "In our tests on 61 crystals, our DFT code and VASP agreed within 0.05 eV on a centre and 1 point on a share nine times in ten, but another choice of orbitals often changes a share by 10 to 60% of itself, and typically moves a centre by 0.1 eV, or by 0.3 for an early metal's d and 0.7 for a metal's p."}, "notes": ["Our DFT code projects the states on free atoms' orbitals, made orthogonal by Löwdin's method, and our own script averages over energy, so counts and shares are approximate.", "A shell's centre is the mean energy of the middle 80% of its filled states, over all its element's atoms, and its marks are the means around their 10% and 90% points. Its count includes its share of the bonds, so a formally empty shell has one too.", "Energies are from the Fermi level, and states are counted down to −12 eV, or −17 for Ge 4s and Ge 4p. A shell may have gaps between its marks, so its centre is a mean and needn't be a level. Weight in a distant band can pull a mark far out, and the centre too.", "Densities of states are of both spins, and are converged to about 5%, except beside narrow peaks and in dips. Those at the Fermi level are averaged over about 0.1 eV, so beside a steep edge they take in its tail.", "The rest of the states lies in shells that aren't named, such as most elements' outer s, or in no orbital, as between the atoms. Most metals' empty p shells aren't projected on, so their neighbours' counts and shares take in part of that weight.", "The remaining notes are on the crystal's structure and ground state.", "r²SCAN can give a metal moments that are too large, or that the real one lacks, and can choose the wrong order."], "values": {"filled_shells": {"Fe 3d": {"electrons_per_atom": 6.8, "centre_eV": -2.37, "lower_mark_eV": -4.5, "upper_mark_eV": -0.7}, "Ge 4s": {"electrons_per_atom": 1.5, "centre_eV": -9.92, "lower_mark_eV": -11.2, "upper_mark_eV": -4.0}, "Ge 4p": {"electrons_per_atom": 3.4, "centre_eV": -4.54, "lower_mark_eV": -6.7, "upper_mark_eV": -1.4}}, "states_at_the_fermi_level_per_eV_per_atom": 0.42, "mean_states_per_eV_per_atom_in_ranges_from_the_fermi_level": {"−1.5 to 0 eV": 1.32, "−0.3 to 0 eV": 0.69, "0 to 0.3 eV": 0.33, "0 to 1.5 eV": 0.48}, "shares_at_the_fermi_level_percent": {"Fe 3d": 80, "Ge 4p": 5, "Ge 4s": 1, "the rest": 13}, "states_at_the_fermi_level_per_eV_per_atom_of_its_element": {"Fe 3d": 0.38, "Ge 4s": 0.044, "Ge 4p": 0.23}}, "structure": {"cell": {"a": 12.191, "b": 4.045, "c": 4.975, "beta": 105.83}, "sites": [["Fe", "2a", 0, 0, 0], ["Fe", "4i", 0.1991, 0, 0.3002], ["Fe", "4i", 0.2025, 0, 0.8045], ["Fe", "4i", 0.3975, 0, 0.6063], ["Fe", "4i", 0.4013, 0, 0.1068], ["Ge", "2c", 0, 0, 0.5]], "relaxed_in": "r²SCAN", "starting_structure": "a guess, made by putting other elements into another crystal's structure, and relaxing or resizing it with learned potentials"}, "ground_state": {"method": "r²SCAN", "program": "our DFT code", "energy_above_hull_meV_per_atom": 0, "magnetic_order": "ferromagnetic"}, "notes_on_the_results": {"notes": ["Within 1.5 eV of the Fermi level the density of states, per eV and atom and averaged over about 0.1 eV, is highest (1.93) at the lower end of that range. Within 1.5 eV of the Fermi level it is lowest (0.31) at +0.15 eV."]}, "run_times": {"this_property": ["Our DFT code, r²SCAN single point with density of states (10 atoms, 648 k-points, 4,046-point k-mesh for the density of states, spin-polarised): 2.6 min on 16 vCPUs (AMD EPYC)."]}}